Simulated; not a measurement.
{"series": "Ordered monolayers: R–COOH → RCOO* + H*; bare monoclinic ZrO₂(001); 3.73 molecules per nm²", "what_changes": "the tail", "about": "These values are gathered from the members' own records, and the series may have further members that aren't given here. A pair of members is compared in the methods that have both. The methods disagree on it if two put it in opposite orders, each by more than any stated margin, and it's otherwise too close to tell if one is within that margin. Signs are counted likewise. A percentage is null where the mean size is within the margin. Agreement between methods doesn't show that they're right.", "quantities": [{"quantity": "the energy of the equation, per molecule, in eV", "methods_and_checks": ["Plane-wave PAW DFT in VASP 6.6.1, at 0 K with no vibrations. rev-vdW-DF2 relaxed the structures, and r²SCAN+rVV10, optB88-vdW and BEEF-vdW are single points on those. These calculations missed our marks against measured monolayers, as their changes of work function are off by 69 to 87%, mostly too negative, and their energies are unchecked. A second, harder search of 55 random layers found a packing over 0.1 eV lower for 3 of them, by up to 0.3 eV (16%). It moved their changes of work function, which depend strongly on the packing, by about 0.14 eV (12%) on average, and by up to 1.6 eV."], "members": [{"member": "R = butyl", "note": "One of the face's O has moved by 0.8 Å under the layer, and the values include that change of the face.", "rev-vdW-DF2": -2.43, "r²SCAN+rVV10": -2.69, "optB88-vdW": -2.72, "BEEF-vdW": -1.76}, {"member": "R = phenyl", "note": "One of the face's O has moved by 0.8 Å under the layer, and the values include that change of the face.", "rev-vdW-DF2": -2.52, "r²SCAN+rVV10": -2.79, "optB88-vdW": -2.8, "BEEF-vdW": -1.88}, {"member": "R = octyl", "note": "One of the face's O has moved by 0.8 Å under the layer, and the values include that change of the face.", "rev-vdW-DF2": -2.78, "r²SCAN+rVV10": -3.02, "optB88-vdW": -3.2, "BEEF-vdW": -2.13}, {"member": "R = 1H,1H,2H,2H-perfluorodecyl", "note": "One of the face's O has moved by 0.8 Å under the layer, and the values include that change of the face.", "rev-vdW-DF2": -2.86, "r²SCAN+rVV10": -3.25, "optB88-vdW": -3.49, "BEEF-vdW": -2.52}, {"member": "R = dodecyl", "note": "One of the face's O has moved by 0.8 Å under the layer, and the values include that change of the face.", "rev-vdW-DF2": -3.11, "r²SCAN+rVV10": -3.37, "optB88-vdW": -3.67, "BEEF-vdW": -2.33}, {"member": "R = octadecyl", "note": "One of the face's O has moved by 0.8 Å under the layer, and the values include that change of the face.", "rev-vdW-DF2": -3.66, "r²SCAN+rVV10": -3.91, "optB88-vdW": -4.42, "BEEF-vdW": -2.78}], "agreement": {"margin": 0.1, "all methods": {"on_each_member's_sign": {"agree": 6, "disagree": 0}, "on_each_pair's_order": {"agree": 12, "disagree": 1, "too_close_to_tell": 2}}, "r²SCAN+rVV10 against rev-vdW-DF2": {"on_each_member's_sign": {"agree": 6, "disagree": 0}, "on_each_pair's_order": {"agree": 13, "disagree": 0, "too_close_to_tell": 2}, "mean_difference": -0.278, "mean_absolute_difference_as_percent_of_the_mean_size": 9.6, "mean_absolute_difference_in_changes_between_members_as_percent_of_their_mean_size": 10.1}, "optB88-vdW against rev-vdW-DF2": {"on_each_member's_sign": {"agree": 6, "disagree": 0}, "on_each_pair's_order": {"agree": 13, "disagree": 0, "too_close_to_tell": 2}, "mean_difference": -0.49, "mean_absolute_difference_as_percent_of_the_mean_size": 16.9, "mean_absolute_difference_in_changes_between_members_as_percent_of_their_mean_size": 44.5}, "BEEF-vdW against rev-vdW-DF2": {"on_each_member's_sign": {"agree": 6, "disagree": 0}, "on_each_pair's_order": {"agree": 12, "disagree": 1, "too_close_to_tell": 2}, "mean_difference": 0.66, "mean_absolute_difference_as_percent_of_the_mean_size": 22.8, "mean_absolute_difference_in_changes_between_members_as_percent_of_their_mean_size": 39.3}}}, {"quantity": "the change of work function, in eV", "methods_and_checks": ["Plane-wave PAW DFT in VASP 6.6.1, at 0 K with no vibrations. rev-vdW-DF2 relaxed the structures, and r²SCAN+rVV10, optB88-vdW and BEEF-vdW are single points on those. These calculations missed our marks against measured monolayers, as their changes of work function are off by 69 to 87%, mostly too negative, and their energies are unchecked. A second, harder search of 55 random layers found a packing over 0.1 eV lower for 3 of them, by up to 0.3 eV (16%). It moved their changes of work function, which depend strongly on the packing, by about 0.14 eV (12%) on average, and by up to 1.6 eV."], "members": [{"member": "R = butyl", "note": "One of the face's O has moved by 0.8 Å under the layer, and the values include that change of the face.", "rev-vdW-DF2": -1.86, "r²SCAN+rVV10": -1.92, "optB88-vdW": -1.87, "BEEF-vdW": -1.81}, {"member": "R = phenyl", "note": "One of the face's O has moved by 0.8 Å under the layer, and the values include that change of the face.", "rev-vdW-DF2": -2.31, "r²SCAN+rVV10": -2.38, "optB88-vdW": -2.33, "BEEF-vdW": -2.26}, {"member": "R = octyl", "note": "One of the face's O has moved by 0.8 Å under the layer, and the values include that change of the face.", "rev-vdW-DF2": -2.0, "r²SCAN+rVV10": -2.06, "optB88-vdW": -2.01, "BEEF-vdW": -1.95}, {"member": "R = 1H,1H,2H,2H-perfluorodecyl", "note": "One of the face's O has moved by 0.8 Å under the layer, and the values include that change of the face.", "rev-vdW-DF2": -0.06, "r²SCAN+rVV10": -0.09, "optB88-vdW": -0.05, "BEEF-vdW": 0.03}, {"member": "R = dodecyl", "note": "One of the face's O has moved by 0.8 Å under the layer, and the values include that change of the face.", "rev-vdW-DF2": -1.82, "r²SCAN+rVV10": -1.88, "optB88-vdW": -1.83, "BEEF-vdW": -1.77}, {"member": "R = octadecyl", "note": "One of the face's O has moved by 0.8 Å under the layer, and the values include that change of the face.", "rev-vdW-DF2": -1.87, "r²SCAN+rVV10": -1.93, "optB88-vdW": -1.88, "BEEF-vdW": -1.81}], "agreement": {"margin": 0.3, "all methods": {"on_each_member's_sign": {"agree": 5, "disagree": 0, "too_close_to_tell": 1}, "on_each_pair's_order": {"agree": 9, "disagree": 0, "too_close_to_tell": 6}}, "r²SCAN+rVV10 against rev-vdW-DF2": {"on_each_member's_sign": {"agree": 5, "disagree": 0, "too_close_to_tell": 1}, "on_each_pair's_order": {"agree": 9, "disagree": 0, "too_close_to_tell": 6}, "mean_difference": -0.0567, "mean_absolute_difference_as_percent_of_the_mean_size": 3.4, "mean_absolute_difference_in_changes_between_members_as_percent_of_their_mean_size": 1.7}, "optB88-vdW against rev-vdW-DF2": {"on_each_member's_sign": {"agree": 5, "disagree": 0, "too_close_to_tell": 1}, "on_each_pair's_order": {"agree": 9, "disagree": 0, "too_close_to_tell": 6}, "mean_difference": -0.00833, "mean_absolute_difference_as_percent_of_the_mean_size": 0.7, "mean_absolute_difference_in_changes_between_members_as_percent_of_their_mean_size": 1.3}, "BEEF-vdW against rev-vdW-DF2": {"on_each_member's_sign": {"agree": 5, "disagree": 0, "too_close_to_tell": 1}, "on_each_pair's_order": {"agree": 9, "disagree": 0, "too_close_to_tell": 6}, "mean_difference": 0.0583, "mean_absolute_difference_as_percent_of_the_mean_size": 3.5, "mean_absolute_difference_in_changes_between_members_as_percent_of_their_mean_size": 1.9}}}]}